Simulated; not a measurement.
{"series": "Grain boundaries in CoSi2 (fluorite): symmetric tilt about [001]", "what_changes": "the tilt angle, which is 0° on (100)", "about": "These values are gathered from the members' own records, and the series may have further members that aren't given here. A pair of members is compared in the methods that have both. The methods disagree on it if two put it in opposite orders, each by more than any stated margin, and it's otherwise too close to tell if one is within that margin. Signs are counted likewise. A percentage is null where the mean size is within the margin. Agreement between methods doesn't show that they're right.", "quantities": [{"quantity": "the boundary's energy, in J/m²", "methods_and_checks": ["DFT at 0 K in the DFT code, on the lowest form that a search with potentials found, but for any that was set aside. r²SCAN relaxed it, and PBEsol and RPBE are single points, scaled to their own bulk volumes. The boundary has the crystal's own composition. The parted faces keep the boundary's repeat, with no larger reconstruction, and may keep part of the boundary. A larger repeat or a further search may find a weaker cut. Our energies of conducting compounds' boundaries have no lab check, as we found no usable measurement."], "members": [{"member": "22.6°, Σ13 (510)[001] symmetric tilt boundary", "note": "So one of another composition may be lower. The grains are distorted even in their middles (an atom's neighbours lie up to 0.14 Å from their places), so the two boundaries interact. ", "r²SCAN": 1.25, "PBEsol": 1.17, "RPBE": 1.057}, {"member": "28.1°, Σ17 (410)[001] symmetric tilt boundary", "note": "So one of another composition may be lower. Few or none of the search's random starts led straight to this form, so a lower one may well exist.", "r²SCAN": 1.229, "PBEsol": 1.146, "RPBE": 1.016}, {"member": "36.9°, Σ5 (310)[001] symmetric tilt boundary", "note": "So one of another composition may be lower. Few or none of the search's random starts led straight to this form, so a lower one may well exist.", "r²SCAN": 1.29, "PBEsol": 1.173, "RPBE": 1.019}, {"member": "43.6°, Σ29 (520)[001] symmetric tilt boundary", "note": "So one of another composition may be lower.", "r²SCAN": 1.28, "PBEsol": 1.218, "RPBE": 1.063}, {"member": "53.1°, Σ5 (210)[001] symmetric tilt boundary", "note": "So one of another composition may be lower. Few or none of the search's random starts led straight to this form, so a lower one may well exist.", "r²SCAN": 0.944, "PBEsol": 0.839, "RPBE": 0.799}, {"member": "67.4°, Σ13 (320)[001] symmetric tilt boundary", "note": "So one of another composition may be lower. Few or none of the search's random starts led straight to this form, so a lower one may well exist. The grains are distorted even in their middles (an atom's neighbours lie up to 0.17 Å from their places), so the two boundaries interact. ", "r²SCAN": 1.078, "PBEsol": 0.995, "RPBE": 0.906}, {"member": "73.7°, Σ25 (430)[001] symmetric tilt boundary", "note": "So one of another composition may be lower. Few or none of the search's random starts led straight to this form, so a lower one may well exist. The grains are distorted even in their middles (an atom's neighbours lie up to 0.20 Å from their places), so the two boundaries interact. ", "r²SCAN": 0.959, "PBEsol": 0.893, "RPBE": 0.807}], "agreement": {"margin": 0.02, "all methods": {"on_each_member's_sign": {"agree": 7, "disagree": 0}, "on_each_pair's_order": {"agree": 16, "disagree": 1, "too_close_to_tell": 4}}, "PBEsol against r²SCAN": {"on_each_member's_sign": {"agree": 7, "disagree": 0}, "on_each_pair's_order": {"agree": 18, "disagree": 0, "too_close_to_tell": 3}, "mean_difference": -0.0851, "mean_absolute_difference_as_percent_of_the_mean_size": 7.4, "mean_absolute_difference_in_changes_between_members_as_percent_of_their_mean_size": 13.3}, "RPBE against r²SCAN": {"on_each_member's_sign": {"agree": 7, "disagree": 0}, "on_each_pair's_order": {"agree": 16, "disagree": 1, "too_close_to_tell": 4}, "mean_difference": -0.195, "mean_absolute_difference_as_percent_of_the_mean_size": 17.0, "mean_absolute_difference_in_changes_between_members_as_percent_of_their_mean_size": 29.6}}}, {"quantity": "the work of separation, in J/m²", "methods_and_checks": ["DFT at 0 K in the DFT code, on the lowest form that a search with potentials found, but for any that was set aside. r²SCAN relaxed it, and PBEsol and RPBE are single points, scaled to their own bulk volumes. The boundary has the crystal's own composition. The parted faces keep the boundary's repeat, with no larger reconstruction, and may keep part of the boundary. A larger repeat or a further search may find a weaker cut. Our energies of conducting compounds' boundaries have no lab check, as we found no usable measurement."], "members": [{"member": "22.6°, Σ13 (510)[001] symmetric tilt boundary", "note": "So one of another composition may be lower. The grains are distorted even in their middles (an atom's neighbours lie up to 0.14 Å from their places), so the two boundaries interact. ", "r²SCAN": 3.49, "PBEsol": 3.74, "RPBE": 2.76}, {"member": "28.1°, Σ17 (410)[001] symmetric tilt boundary", "note": "So one of another composition may be lower. Few or none of the search's random starts led straight to this form, so a lower one may well exist.", "r²SCAN": 3.36, "PBEsol": 3.59, "RPBE": 2.68}, {"member": "36.9°, Σ5 (310)[001] symmetric tilt boundary", "note": "So one of another composition may be lower. Few or none of the search's random starts led straight to this form, so a lower one may well exist.", "r²SCAN": 3.27, "PBEsol": 3.47, "RPBE": 2.63}, {"member": "43.6°, Σ29 (520)[001] symmetric tilt boundary", "note": "So one of another composition may be lower.", "r²SCAN": 3.12, "PBEsol": 3.4, "RPBE": 2.51}, {"member": "53.1°, Σ5 (210)[001] symmetric tilt boundary", "note": "So one of another composition may be lower. Few or none of the search's random starts led straight to this form, so a lower one may well exist.", "r²SCAN": 3.23, "PBEsol": 3.39, "RPBE": 2.59}, {"member": "67.4°, Σ13 (320)[001] symmetric tilt boundary", "note": "So one of another composition may be lower. Few or none of the search's random starts led straight to this form, so a lower one may well exist. The grains are distorted even in their middles (an atom's neighbours lie up to 0.17 Å from their places), so the two boundaries interact. ", "r²SCAN": 3.01, "PBEsol": 3.16, "RPBE": 2.36}, {"member": "73.7°, Σ25 (430)[001] symmetric tilt boundary", "note": "So one of another composition may be lower. Few or none of the search's random starts led straight to this form, so a lower one may well exist. The grains are distorted even in their middles (an atom's neighbours lie up to 0.20 Å from their places), so the two boundaries interact. ", "r²SCAN": 3.01, "PBEsol": 3.19, "RPBE": 2.37}], "agreement": {"margin": 0.04, "all methods": {"on_each_member's_sign": {"agree": 7, "disagree": 0}, "on_each_pair's_order": {"agree": 18, "disagree": 0, "too_close_to_tell": 3}}, "PBEsol against r²SCAN": {"on_each_member's_sign": {"agree": 7, "disagree": 0}, "on_each_pair's_order": {"agree": 18, "disagree": 0, "too_close_to_tell": 3}, "mean_difference": 0.207, "mean_absolute_difference_as_percent_of_the_mean_size": 6.4, "mean_absolute_difference_in_changes_between_members_as_percent_of_their_mean_size": 27.1}, "RPBE against r²SCAN": {"on_each_member's_sign": {"agree": 7, "disagree": 0}, "on_each_pair's_order": {"agree": 19, "disagree": 0, "too_close_to_tell": 2}, "mean_difference": -0.656, "mean_absolute_difference_as_percent_of_the_mean_size": 20.4, "mean_absolute_difference_in_changes_between_members_as_percent_of_their_mean_size": 19.7}}}, {"quantity": "the excess volume, in Å³/Å²", "methods_and_checks": ["DFT at 0 K in the DFT code, on the lowest form that a search with potentials found, but for any that was set aside. r²SCAN relaxed it, and PBEsol and RPBE are single points, scaled to their own bulk volumes. The boundary has the crystal's own composition. The parted faces keep the boundary's repeat, with no larger reconstruction, and may keep part of the boundary. A larger repeat or a further search may find a weaker cut. Our energies of conducting compounds' boundaries have no lab check, as we found no usable measurement."], "members": [{"member": "22.6°, Σ13 (510)[001] symmetric tilt boundary", "note": "So one of another composition may be lower. The grains are distorted even in their middles (an atom's neighbours lie up to 0.14 Å from their places), so the two boundaries interact. ", "r²SCAN": 0.19}, {"member": "28.1°, Σ17 (410)[001] symmetric tilt boundary", "note": "So one of another composition may be lower. Few or none of the search's random starts led straight to this form, so a lower one may well exist.", "r²SCAN": 0.21}, {"member": "36.9°, Σ5 (310)[001] symmetric tilt boundary", "note": "So one of another composition may be lower. Few or none of the search's random starts led straight to this form, so a lower one may well exist.", "r²SCAN": 0.22}, {"member": "43.6°, Σ29 (520)[001] symmetric tilt boundary", "note": "So one of another composition may be lower.", "r²SCAN": 0.24}, {"member": "53.1°, Σ5 (210)[001] symmetric tilt boundary", "note": "So one of another composition may be lower. Few or none of the search's random starts led straight to this form, so a lower one may well exist.", "r²SCAN": -0.14}, {"member": "67.4°, Σ13 (320)[001] symmetric tilt boundary", "note": "So one of another composition may be lower. Few or none of the search's random starts led straight to this form, so a lower one may well exist. The grains are distorted even in their middles (an atom's neighbours lie up to 0.17 Å from their places), so the two boundaries interact. ", "r²SCAN": -0.06}, {"member": "73.7°, Σ25 (430)[001] symmetric tilt boundary", "note": "So one of another composition may be lower. Few or none of the search's random starts led straight to this form, so a lower one may well exist. The grains are distorted even in their middles (an atom's neighbours lie up to 0.20 Å from their places), so the two boundaries interact. ", "r²SCAN": -0.07}]}]}